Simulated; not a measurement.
{"material": "Pm-3m HfIr₃(100) on Fm-3m LaP(100)", "family": "metals on semiconductors and insulators", "design": {"substrate": "LaP", "film": "HfIr3", "fit": 1}, "method": "One abrupt interface between two stoichiometric slabs in vacuum, at 0 K, with the film strained to the substrate. Indices are on the axes of each space group's standard setting. Each crystal was relaxed beforehand in r²SCAN+rVV10 in VASP. The learned potential PET-MAD ranked its faces and endings, and with D3 chose the arrangement, and but for magnetic metals and some other magnets set the film's thinning and inner displacements and each slab's far face, which DFT holds as they are. r²SCAN+rVV10 in our DFT code (PAW, 480 eV, dipole correction) relaxed up to 6 Å on each side of the interface, and the same atoms of each slab alone, for up to three pairs of endings. The values are those of the pair with the highest work of separation less the cost of its two cuts, which is the potential's less what the bare slabs gain in DFT. Band edges are those of the unstrained bulk crystals in HSE06, plus any spin–orbit shift from r²SCAN in VASP, lined up by the atoms' potentials in each slab's middle, and followed to the interface along any field there.", "check_against_measurements": {"summary": "The barriers were compared with published measurements on 249 pairs, whatever face was measured and with a pair's two barriers related by its measured gap, and were 0.45 eV off for electrons and 0.53 for holes (root mean square), with the largest misses on wide gaps. Their differences between two substrates under one metal beat predicting none, though for electrons only narrowly without the gaps of over 5 eV, but those between two metals on one substrate didn't: they were 0.44 eV off against 0.38, though 70% of those measured at 0.2 eV or more had the right sign. The works were compared with those of 62 pairs, mostly from liquid drops on ceramics or glass and then raised by 28% (the median by which the solid metals' calculated surface energies exceed their liquids' measured surface tensions), and were 0.76 J/m² too high on average, most of all on nitrides, SiC and diamond, and their differences were worse than predicting none (1.04 against 0.54 J/m²). The dipole is unchecked. Where two metals' barriers were calculated to differ by 0.65 eV or more, the measured difference was typically a third of that, so a ranking of metals is the calculation's, and may not hold in real contacts. The 25 electron barriers that were calculated at 0.6 eV or less, with 1.5 eV or more for holes, were 0.5 eV too low on average. About a fifth of the library was added after this comparison: most of its magnets, ordered alloys and semimetals, every crystal of over 24 atoms, and those with Pr, Nd or a noble gas. Eleven electron barriers with those metals, seven of them Cr's, were then 0.77 eV off, or 0.43 without Cr on BN, which was 2.2 eV too low. Three more were stopped unfinished.", "properties": {"electron barrier": {"bar": "missed, with an error in a change of substrate of 0.63 eV, against a bar of 0.40 and 1.31 for predicting no change", "least_change_taken_as_resolved": "0.65 eV"}, "hole barrier": {"bar": "missed, with an error in a change of substrate of 0.80 eV, against a bar of 0.40 and 1.71 for predicting no change", "least_change_taken_as_resolved": "0.8 eV"}}, "failed": {"a barrier's change between two metals on one substrate": "an error of 0.44 eV, against a bar of 0.40 and 0.38 for predicting no change", "work of separation": "an error in a change of 1.04 J/m², against a bar of 0.45 and 0.54 for predicting no change"}}, "known_limit": "Against measurements of liquid metals on crystals with a gap, this method's works of separation did worse than predicting no change. They are those of ideal, clean faces, and can be many times the measured ones, above all on diamond, SiC and nitrides. Our DFT code often warns that a k-mesh, which is shifted off Γ, lacks the crystal's symmetry. For 107 bulk crystals with that warning, the HSE06 gaps were within 0.1 eV of VASP's. Its effect on the slabs is untested.", "warnings": ["Nothing tests how far the two crystals would react in time, or whether this interface could be grown. Other faces, endings or oxygen contents can give very different values."], "caution": "Some of these results are doubtful; see the notes after them.", "substrate": {"formula": "LaP", "space_group": "Fm-3m", "lattice_lengths_A": [6.05, 6.05, 6.05], "face": "(100)", "cells_in_the_ending": 1, "outer_planes_before_relaxing": "LaP, LaP at 3.0 Å", "on_the_relaxed_bare_face": "each element's outermost atom lies at a depth of 0.0 Å for P and 0.0 Å for La", "hse06_gap_eV": 0.07, "r2scan_rvv10_gap_without_spin_orbit_coupling_eV": 0.05, "spin_orbit_coupling_included": true, "bare_ionisation_energy_eV": 3.97, "bare_electron_affinity_eV": 3.89}, "film": {"formula": "HfIr3", "space_group": "Pm-3m", "lattice_lengths_A": [3.926, 3.926, 3.926], "face": "(100)", "cells_in_the_ending": 1, "outer_planes_before_relaxing": "Ir₂, HfIr at 2.0 Å", "on_the_relaxed_bare_face": "each element's outermost atom lies at a depth of 0.0 Å for Ir and 1.9 Å for Hf", "note": "The lattice lengths are the unstrained crystal's, and the bare levels the strained film's.", "bare_work_function_eV": 5.13}, "fit": "5 cells of HfIr₃(100) on 4 of LaP(100), with [02-1] along [011], in 73.2 Å² and 124 atoms; the film is strained by −2.5% and −2.5% in the plane and +2.1% along its normal", "values": {"electron_barrier_eV": -0.47, "hole_barrier_eV": 0.54, "work_of_separation_J_per_m2": 3.22, "shortest_distance_across_A": 2.35, "interface_dipole_eV": 1.71}, "standard_errors": {"electron_barrier_eV": 0.47, "hole_barrier_eV": 0.47, "interface_dipole_eV": 0.47}, "definitions": {"electron_barrier_eV": "The substrate's conduction edge less the Fermi level.", "hole_barrier_eV": "The Fermi level less the substrate's valence edge.", "work_of_separation_J_per_m2": "The energy to part the interface into two relaxed slabs, with the film still strained.", "shortest_distance_across_A": "The shortest distance between an atom of the substrate and one of the film.", "interface_dipole_eV": "How far joining raises the film's levels against the substrate's, from where a common vacuum level puts them.", "standard_errors": "Rough allowances for tied endings, a field in a slab, charge in r²SCAN's bands or a semimetal's gap on the k-mesh. They aren't statistical, and leave out the method's own error."}, "search": ["the learned potential PET-MAD, with D3's dispersion, relaxed 32 placings of 2 pairs of endings, and has a work of separation of 3.20 J/m² for this one", "LaP ends, before relaxing and in one cell of its face, in LaP, LaP at 3.0 Å", "HfIr₃ ends, before relaxing and in one cell of its face, in Ir₂, HfIr at 2.0 Å"], "other_endings": ["in the same DFT with HfIr₃ ending in HfIr, Ir₂ at 2.0 Å, which ranks 0.60 J/m² behind: electron barrier −0.52 eV, hole barrier 0.59 eV, dipole +1.57 eV and work of separation 2.61 J/m², with a bare work function of 4.95 eV for HfIr₃ and Ir–P nearest across (its joined cell's furthest atom, of P, moved 0.98 Å; less sure, for charge in r²SCAN's own bands and a negative barrier)"], "bonding": "shortest distance across 2.35 Å (Ir–P, the film's atom first); contacts within 1.17 times their covalent radii and 0.7 Å of both atoms' shortest: Ir–P 13.7 per nm² at 2.35–2.42 Å, Ir–La 10.9 per nm² at 2.84–2.87 Å", "structure": {"cell_A": [[8.556, 0.0, 0.0], [0.0, 8.556, 0.0], [0.0, 0.0, 48.0]], "symbols": "La P La P La P La P La P La P La P La P La P La P La P La P La P La P La P La P La P La P La P La P La P La P La P La P La P La P La P La P La P La P La P La P Hf Ir Ir Ir Hf Ir Ir Ir Hf Ir Ir Ir Hf Ir Ir Ir Hf Ir Ir Ir Hf Ir Ir Ir Hf Ir Ir Ir Hf Ir Ir Ir Hf Ir Ir Ir Hf Ir Ir Ir Hf Ir Ir Ir Hf Ir Ir Ir Hf Ir Ir Ir Hf Ir Ir Ir Hf Ir Ir Ir", "substrate_atoms": 64, "positions_from_the_learned_potential_A": [[2.14, 2.15, 7.32], [8.55, 0.01, 7.27], [0.0, 0.01, 10.27], [2.13, 2.14, 10.24], [2.14, 2.14, 13.25], [0.0, 0.0, 13.25], [0.0, 0.0, 16.27], [2.14, 2.14, 16.27], [2.14, 2.14, 19.3], [0.0, 0.0, 19.3], [0.0, 0.0, 22.32], [2.14, 2.14, 22.32], [2.14, 2.13, 25.21], [8.55, 8.54, 25.3], [0.03, 8.53, 28.28], [2.12, 2.11, 29.31], [2.14, 6.43, 7.32], [8.55, 4.29, 7.27], [0.0, 4.29, 10.27], [2.13, 6.42, 10.24], [2.14, 6.42, 13.25], [0.0, 4.28, 13.25], [0.0, 4.28, 16.27], [2.14, 6.42, 16.27], [2.14, 6.42, 19.3], [0.0, 4.28, 19.3], [0.0, 4.28, 22.32], [2.14, 6.42, 22.32], [2.14, 6.41, 25.34], [8.55, 4.27, 25.3], [0.01, 4.24, 28.28], [2.15, 6.4, 28.24], [6.42, 2.15, 7.32], [4.28, 0.01, 7.27], [4.28, 0.01, 10.27], [6.41, 2.14, 10.24], [6.42, 2.14, 13.25], [4.28, 0.0, 13.25], [4.28, 0.0, 16.27], [6.42, 2.14, 16.27], [6.42, 2.14, 19.3], [4.28, 0.0, 19.3], [4.28, 0.0, 22.32], [6.42, 2.14, 22.32], [6.42, 2.13, 25.34], [4.28, 8.55, 25.3], [4.28, 0.04, 28.29], [6.43, 2.12, 28.24], [6.42, 6.43, 7.32], [4.28, 4.29, 7.27], [4.28, 4.29, 10.27], [6.41, 6.42, 10.24], [6.42, 6.42, 13.25], [4.28, 4.28, 13.25], [4.28, 4.28, 16.27], [6.42, 6.42, 16.27], [6.42, 6.42, 19.3], [4.28, 4.28, 19.3], [4.28, 4.28, 22.32], [6.42, 6.42, 22.32], [6.42, 6.41, 25.22], [4.27, 4.27, 25.3], [4.25, 4.24, 28.28], [6.39, 6.38, 29.29], [6.39, 6.38, 40.73], [5.54, 3.81, 40.7], [7.25, 4.67, 38.74], [4.68, 5.52, 38.74], [6.39, 6.38, 36.71], [5.53, 3.81, 36.75], [7.26, 4.67, 34.73], [4.68, 5.51, 34.73], [6.39, 6.38, 32.79], [5.54, 3.79, 32.69], [7.23, 4.69, 30.75], [4.71, 5.53, 30.76], [8.1, 2.96, 40.73], [7.25, 0.39, 40.7], [0.4, 1.24, 38.74], [6.39, 2.1, 38.74], [8.1, 2.96, 36.71], [7.24, 0.39, 36.75], [0.4, 1.25, 34.73], [6.39, 2.1, 34.72], [8.1, 2.95, 32.73], [7.23, 0.41, 32.69], [0.38, 1.26, 30.77], [6.39, 2.1, 30.54], [2.97, 4.67, 40.73], [2.11, 2.1, 40.7], [3.83, 2.96, 38.74], [1.26, 3.81, 38.74], [2.97, 4.67, 36.71], [2.11, 2.1, 36.75], [3.83, 2.95, 34.73], [1.26, 3.81, 34.73], [2.96, 4.67, 32.73], [2.11, 2.1, 32.74], [3.85, 2.94, 30.77], [1.27, 3.84, 30.77], [4.68, 1.24, 40.73], [3.82, 7.23, 40.7], [5.54, 8.09, 38.74], [2.97, 0.39, 38.74], [4.68, 1.25, 36.71], [3.82, 7.23, 36.75], [5.52, 8.09, 34.73], [2.97, 0.39, 34.73], [4.67, 1.25, 32.73], [3.8, 7.22, 32.7], [5.55, 8.06, 30.76], [2.95, 0.36, 30.77], [1.26, 8.09, 40.73], [0.4, 5.52, 40.7], [2.11, 6.38, 38.74], [8.1, 7.23, 38.74], [1.25, 8.09, 36.71], [0.4, 5.52, 36.75], [2.11, 6.38, 34.72], [8.1, 7.24, 34.73], [1.25, 8.09, 32.73], [0.42, 5.53, 32.69], [2.11, 6.38, 30.55], [8.07, 7.22, 30.75]], "relaxed_positions_A": [[2.14, 2.15, 7.32], [8.55, 0.01, 7.27], [0.0, 0.01, 10.27], [2.13, 2.14, 10.24], [2.14, 2.14, 13.25], [0.0, 0.0, 13.25], [0.0, 0.0, 16.27], [2.14, 2.14, 16.27], [2.14, 2.14, 19.3], [0.0, 0.0, 19.3], [0.0, 0.0, 22.32], [2.14, 2.14, 22.32], [2.14, 2.13, 25.22], [8.55, 8.55, 25.34], [0.04, 8.54, 28.33], [2.12, 2.12, 29.35], [2.14, 6.43, 7.32], [8.55, 4.29, 7.27], [0.0, 4.29, 10.27], [2.13, 6.42, 10.24], [2.14, 6.42, 13.25], [0.0, 4.28, 13.25], [0.0, 4.28, 16.27], [2.14, 6.42, 16.27], [2.14, 6.42, 19.3], [0.0, 4.28, 19.3], [0.0, 4.28, 22.32], [2.14, 6.42, 22.32], [2.14, 6.41, 25.35], [8.55, 4.27, 25.34], [-0.0, 4.22, 28.33], [2.13, 6.4, 28.28], [6.42, 2.15, 7.32], [4.28, 0.01, 7.27], [4.28, 0.01, 10.27], [6.41, 2.14, 10.24], [6.42, 2.14, 13.25], [4.28, 0.0, 13.25], [4.28, 0.0, 16.27], [6.42, 2.14, 16.27], [6.42, 2.14, 19.3], [4.28, 0.0, 19.3], [4.28, 0.0, 22.32], [6.42, 2.14, 22.32], [6.41, 2.13, 25.35], [4.27, 8.55, 25.34], [4.27, 0.04, 28.33], [6.41, 2.12, 28.28], [6.42, 6.43, 7.32], [4.28, 4.29, 7.27], [4.28, 4.29, 10.27], [6.41, 6.42, 10.24], [6.42, 6.42, 13.25], [4.28, 4.28, 13.25], [4.28, 4.28, 16.27], [6.42, 6.42, 16.27], [6.42, 6.42, 19.3], [4.28, 4.28, 19.3], [4.28, 4.28, 22.32], [6.42, 6.42, 22.32], [6.41, 6.41, 25.21], [4.28, 4.27, 25.34], [4.22, 4.25, 28.33], [6.4, 6.39, 29.43], [6.4, 6.39, 40.82], [5.55, 3.82, 40.79], [7.26, 4.68, 38.84], [4.69, 5.53, 38.84], [6.4, 6.39, 36.8], [5.54, 3.82, 36.84], [7.26, 4.68, 34.81], [4.69, 5.53, 34.81], [6.4, 6.39, 32.88], [5.55, 3.8, 32.75], [7.25, 4.69, 30.83], [4.71, 5.54, 30.83], [8.11, 2.97, 40.82], [7.26, 0.4, 40.79], [0.41, 1.25, 38.84], [6.4, 2.11, 38.84], [8.11, 2.97, 36.8], [7.25, 0.4, 36.84], [0.41, 1.25, 34.81], [6.4, 2.11, 34.81], [8.11, 2.96, 32.82], [7.25, 0.42, 32.75], [0.38, 1.29, 30.82], [6.4, 2.11, 30.62], [2.98, 4.68, 40.82], [2.12, 2.11, 40.79], [3.84, 2.97, 38.84], [1.27, 3.82, 38.84], [2.98, 4.68, 36.8], [2.12, 2.11, 36.84], [3.84, 2.97, 34.81], [1.26, 3.83, 34.81], [2.97, 4.68, 32.82], [2.12, 2.11, 32.8], [3.86, 2.93, 30.82], [1.3, 3.85, 30.82], [4.69, 1.25, 40.82], [3.83, 7.24, 40.79], [5.55, 8.1, 38.84], [2.98, 0.4, 38.84], [4.69, 1.26, 36.8], [3.83, 7.24, 36.84], [5.54, 8.1, 34.81], [2.98, 0.4, 34.81], [4.69, 1.27, 32.82], [3.81, 7.24, 32.75], [5.55, 8.08, 30.83], [2.94, 0.37, 30.82], [1.27, 8.1, 40.82], [0.41, 5.53, 40.79], [2.13, 6.39, 38.84], [8.11, 7.24, 38.84], [1.26, 8.1, 36.8], [0.41, 5.53, 36.84], [2.12, 6.39, 34.81], [8.11, 7.25, 34.81], [1.28, 8.1, 32.82], [0.43, 5.54, 32.75], [2.12, 6.39, 30.62], [8.1, 7.24, 30.83]], "largest_force_eV_per_A": 0.057}, "notes_on_the_results": {"warnings": ["r²SCAN all but closes LaP's gap, so its edges are less sure.", "The Fermi level has reached r²SCAN's own conduction band, whose carriers hold it back, so the barriers are less sure. The edges are read just behind the relaxed atoms.", "A negative barrier's size isn't reliable, since the edges were corrected after the charge had settled, and the k-mesh misses the band's extremum. It means that there is little or no barrier, and that the other is about the gap."]}, "run_times": ["structure search with the learned potential PET-MAD and D3 (124 atoms): 152 s on 16 vCPUs (AMD EPYC).", "r²SCAN+rVV10 potentials and edges of a bulk crystal in our DFT code (2 atoms): 5 s on 16 vCPUs (AMD EPYC).", "HSE06 band edges of a bulk crystal in our DFT code (2 atoms): 6 s on 16 vCPUs (AMD EPYC).", "r²SCAN+rVV10 relaxation of a slab in our DFT code, 5 runs (60 to 124 atoms): 46 to 527 s each on 16 vCPUs (AMD EPYC, Intel Xeon).", "r²SCAN+rVV10 single point of a slab in our DFT code, 5 runs (60 to 124 atoms): 45 to 474 s each on 16 vCPUs (AMD EPYC)."]}